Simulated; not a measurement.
{"formula": "InTa4S8", "space_group": "P6_3/mmc", "property": "orbital make-up of the electronic states", "method": {"name": "r²SCAN, with Löwdin's projections of the states", "program": "our DFT code", "known_error": "In our tests on 61 crystals, our DFT code and VASP agreed within 0.05 eV on a centre and 1 point on a share nine times in ten, but another choice of orbitals often changes a share by 10 to 60% of itself, and typically moves a centre by 0.1 eV, or by 0.3 for an early metal's d and 0.7 for a metal's p."}, "notes": ["Our DFT code projects the states on free atoms' orbitals, made orthogonal by Löwdin's method, and our own script averages over energy, so counts and shares are approximate.", "A shell's centre is the mean energy of the middle 80% of its filled states, over all its element's atoms, and its marks are the means around their 10% and 90% points. Its count includes its share of the bonds, so a formally empty shell has one too.", "Energies are from the Fermi level, and states are counted down to −17 eV. A shell may have gaps between its marks, so its centre is a mean and needn't be a level. Weight in a distant band can pull a mark far out, and the centre too.", "Densities of states are of both spins, and are converged to about 5%, except beside narrow peaks and in dips. Those at the Fermi level are averaged over about 0.1 eV, so beside a steep edge they take in its tail.", "The rest of the states lies in shells that aren't named, such as most elements' outer s, or in no orbital, as between the atoms. Most metals' empty p shells aren't projected on, so their neighbours' counts and shares take in part of that weight.", "These states are calculated without spin–orbit coupling, which would split In 5p and Ta 5d."], "structure": {"cell": {"a": 6.68, "c": 15.958}, "sites": [["In", "2a", 0, 0, 0], ["Ta", "2b", 0, 0, 0.25], ["Ta", "6h", 0.4942, 0.9884, 0.25], ["S", "4f", "1/3", "2/3", 0.15], ["S", "12k", 0.1675, 0.335, 0.6539]], "relaxed_in": "r²SCAN", "starting_structure": "a guess, made by putting other elements into another crystal's structure, and relaxing or resizing it with learned potentials"}, "values": {"filled_shells": {"In 5s": {"electrons_per_atom": 1.9, "centre_eV": -2.97, "lower_mark_eV": -6.0, "upper_mark_eV": -0.6}, "In 5p": {"electrons_per_atom": 0.8, "centre_eV": null, "lower_mark_eV": null, "upper_mark_eV": -1.4}, "Ta 5d": {"electrons_per_atom": 3.9, "centre_eV": null, "lower_mark_eV": null, "upper_mark_eV": -0.3}, "S 3p": {"electrons_per_atom": 4.4, "centre_eV": -3.5, "lower_mark_eV": -5.6, "upper_mark_eV": -1.7}}, "states_at_the_fermi_level_per_eV_per_atom": 0.39, "mean_states_per_eV_per_atom_in_ranges_from_the_fermi_level": {"−1.5 to 0 eV": 0.34, "−0.3 to 0 eV": 0.48, "0 to 0.3 eV": 0.34, "0 to 1.5 eV": 0.15}, "shares_at_the_fermi_level_percent": {"Ta 5d": 73, "S 3p": 20, "In 5p": 1, "the rest": 6}, "states_at_the_fermi_level_per_eV_per_atom_of_its_element": {"In 5s": 0.023, "In 5p": 0.035, "Ta 5d": 0.92, "S 3p": 0.13}}, "ground_state": {"method": "r²SCAN", "program": "our DFT code", "energy_above_hull_meV_per_atom": 1, "magnetic_order": "none"}, "notes_on_the_results": {"notes": ["Part of In 5p lies far down, among the s bands, which pull its lower mark down to −13.6 eV, and can pull its centre too, which comes out at −5.35 eV, so neither is given as a value.", "Part of Ta 5d lies far down, among the s bands, which pull its lower mark down to −9.7 eV, and can pull its centre too, which comes out at −3.29 eV, so neither is given as a value.", "Within 1.5 eV of the Fermi level the density of states, per eV and atom and averaged over about 0.1 eV, is highest (1.11) at −0.35 eV. It stays above half of that from −0.53 to −0.23 eV. Within 1.5 eV of the Fermi level it is lowest (0.000) at the upper end of that range."]}, "run_times": {"this_property": ["Our DFT code, r²SCAN single point with density of states (26 atoms, 108 k-points, 720-point k-mesh for the density of states): 45 s on 16 vCPUs (AMD EPYC)."]}}